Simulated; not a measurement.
{"series": "Clusters of 3 atoms on bare RuAl(110)", "what_changes": "the metal", "about": "These values are gathered from the members' own records, and the series may have further members that aren't given here. A pair of members is compared in the methods that have both. The methods disagree on it if two put it in opposite orders, each by more than any stated margin, and it's otherwise too close to tell if one is within that margin. Signs are counted likewise. A percentage is null where the mean size is within the margin. Agreement between methods doesn't show that they're right.", "quantities": [{"quantity": "heaped less flat, for the whole cluster (positive if flat is lower), in eV", "methods_and_checks": ["Slab DFT in our DFT code, on the lowest flat and heaped clusters that a search with learned potentials and DFT found. Each semilocal method relaxed those, and any hybrid's or VASP's values are single points. A positive binding is a gain. One that breaks or much stretches a bond of the slab counts as reacted, and is used only where no other was found, or where most clusters react. A cluster is heaped if an atom sits on top of others, or stands over 1.2 Å above one and clearly further from the slab, so an upright one counts. Any other is called flat, and can be tilted, puckered or even three-dimensional. Either may be a saddle. This method missed our own marks against measurements. In r²SCAN+rVV10, dimers' binding on metals had a median error of 47% (0.09 eV; always guessing the measured median gives 34%), too strong in 6 of 14, with the right sign in 10 of 11 changes over 0.1 eV. Lone atoms' binding, nearly all on metals, had a median error of 26% (0.53 eV; always guessing the measured median gives 15%), too strong in 21 of 26, with the right sign in 48 of 62 changes over 0.1 eV. Whether the flat cluster of six is the lower gave the observed wetting in 50 of 59 pairs, and wrongly said 'wets' in 9 and 'does not wet' in 0, while guessing that metals alone are wetted gets 50. No nitride, silica or passivated face was among these. The search can miss a form's lowest cluster, and the slab, its mesh or a sheet's cell can be too small. A search of twice the effort from another seed, on 25 random pairs whose surface mostly stays intact, ended over 0.1 eV lower for 8 of 129 structures and as much higher for 1 (by at most 1.2 eV, or 11% of that one's binding against free atoms). It found 6 forms that the first hadn't, and missed 3. With a denser mesh (and a metal one layer thicker) or a wider sheet, the binding per atom of 12 clusters of four against free atoms moved by at most 0.09 eV (2%). Heaped less flat moved by at most 0.11 eV (10% of its mean size), but for one case whose new search missed the lowest heap, by 2.0 eV."], "members": [{"member": "Ag", "note": "Its own record lists doubts.", "PBEsol": 1.18, "r²SCAN+rVV10": 1.25, "RPBE": 0.77}, {"member": "Al", "note": "Its own record lists doubts.", "PBEsol": 1.86, "r²SCAN+rVV10": 1.9, "RPBE": 1.46}, {"member": "Au", "note": "In r²SCAN+rVV10 its lone adatom is another, from a wider search. Its own record lists doubts.", "PBEsol": 0.97, "r²SCAN+rVV10": 1.05, "RPBE": 0.65}, {"member": "Bi", "note": "Its own record lists doubts.", "PBEsol": 2.81, "r²SCAN+rVV10": 2.88, "RPBE": 2.4}, {"member": "Cu", "note": "Its own record lists doubts.", "PBEsol": 1.36, "r²SCAN+rVV10": 1.38, "RPBE": 0.97}, {"member": "In", "note": "Its own record lists doubts.", "PBEsol": 1.36, "r²SCAN+rVV10": 1.42, "RPBE": 1.02}, {"member": "Ir", "note": "Its own record lists doubts.", "PBEsol": 1.71, "r²SCAN+rVV10": 1.66, "RPBE": 1.26}, {"member": "Mo", "note": "Its own record lists doubts.", "PBEsol": 2.3, "r²SCAN+rVV10": 2.48, "RPBE": 2.09}, {"member": "Pt", "note": "Its own record lists doubts.", "PBEsol": 1.89, "r²SCAN+rVV10": 1.99, "RPBE": 1.51}, {"member": "Re", "note": "Its own record lists doubts.", "PBEsol": 1.41, "r²SCAN+rVV10": 1.38, "RPBE": 1.06}, {"member": "Rh", "note": "In r²SCAN+rVV10 its lone adatom is another, from a wider search. Its own record lists doubts.", "PBEsol": 2.48, "r²SCAN+rVV10": 2.37, "RPBE": 2.04}, {"member": "Ru", "note": "Its own record lists doubts.", "PBEsol": 1.69, "r²SCAN+rVV10": 1.56, "RPBE": 1.37}, {"member": "Sb", "note": "Its own record lists doubts.", "PBEsol": 2.7, "r²SCAN+rVV10": 2.79, "RPBE": 2.34}, {"member": "Sn", "note": "Its own record lists doubts.", "PBEsol": 1.9, "r²SCAN+rVV10": 1.91, "RPBE": 1.57}, {"member": "W", "note": "Its own record lists doubts.", "PBEsol": 2.38, "r²SCAN+rVV10": 2.55, "RPBE": 2.12}, {"member": "Zn", "note": "Its own record lists doubts.", "PBEsol": 1.48, "r²SCAN+rVV10": 1.54, "RPBE": 1.05}], "agreement": {"margin": 0.05, "all methods": {"on_each_member's_sign": {"agree": 16, "disagree": 0}, "on_each_pair's_order": {"agree": 107, "disagree": 4, "too_close_to_tell": 9}}, "r²SCAN+rVV10 against PBEsol": {"on_each_member's_sign": {"agree": 16, "disagree": 0}, "on_each_pair's_order": {"agree": 110, "disagree": 2, "too_close_to_tell": 8}, "mean_difference": 0.0394, "mean_absolute_difference_as_percent_of_the_mean_size": 4.3, "mean_absolute_difference_in_changes_between_members_as_percent_of_their_mean_size": 15.2}, "RPBE against PBEsol": {"on_each_member's_sign": {"agree": 16, "disagree": 0}, "on_each_pair's_order": {"agree": 108, "disagree": 1, "too_close_to_tell": 11}, "mean_difference": -0.362, "mean_absolute_difference_as_percent_of_the_mean_size": 19.7, "mean_absolute_difference_in_changes_between_members_as_percent_of_their_mean_size": 11.5}}}, {"quantity": "binding per atom, against lone adatoms, in eV", "methods_and_checks": ["Slab DFT in our DFT code, on the lowest flat and heaped clusters that a search with learned potentials and DFT found. Each semilocal method relaxed those, and any hybrid's or VASP's values are single points. A positive binding is a gain. One that breaks or much stretches a bond of the slab counts as reacted, and is used only where no other was found, or where most clusters react. A cluster is heaped if an atom sits on top of others, or stands over 1.2 Å above one and clearly further from the slab, so an upright one counts. Any other is called flat, and can be tilted, puckered or even three-dimensional. Either may be a saddle. This method missed our own marks against measurements. In r²SCAN+rVV10, dimers' binding on metals had a median error of 47% (0.09 eV; always guessing the measured median gives 34%), too strong in 6 of 14, with the right sign in 10 of 11 changes over 0.1 eV. Lone atoms' binding, nearly all on metals, had a median error of 26% (0.53 eV; always guessing the measured median gives 15%), too strong in 21 of 26, with the right sign in 48 of 62 changes over 0.1 eV. Whether the flat cluster of six is the lower gave the observed wetting in 50 of 59 pairs, and wrongly said 'wets' in 9 and 'does not wet' in 0, while guessing that metals alone are wetted gets 50. No nitride, silica or passivated face was among these. The search can miss a form's lowest cluster, and the slab, its mesh or a sheet's cell can be too small. A search of twice the effort from another seed, on 25 random pairs whose surface mostly stays intact, ended over 0.1 eV lower for 8 of 129 structures and as much higher for 1 (by at most 1.2 eV, or 11% of that one's binding against free atoms). It found 6 forms that the first hadn't, and missed 3. With a denser mesh (and a metal one layer thicker) or a wider sheet, the binding per atom of 12 clusters of four against free atoms moved by at most 0.09 eV (2%). Heaped less flat moved by at most 0.11 eV (10% of its mean size), but for one case whose new search missed the lowest heap, by 2.0 eV."], "members": [{"member": "Ag", "note": "Its own record lists doubts.", "PBEsol": 0.17, "r²SCAN+rVV10": 0.2, "RPBE": 0.08}, {"member": "Al", "note": "Its own record lists doubts.", "PBEsol": 0.01, "r²SCAN+rVV10": 0.04, "RPBE": 0.03}, {"member": "Au", "note": "In r²SCAN+rVV10 its lone adatom is another, from a wider search. Its own record lists doubts.", "PBEsol": 0.16, "r²SCAN+rVV10": 0.12, "RPBE": 0.07}, {"member": "Bi", "note": "Its own record lists doubts.", "PBEsol": 0.05, "r²SCAN+rVV10": 0.04, "RPBE": 0.03}, {"member": "Co", "note": "Its own record lists doubts.", "PBEsol": 0.13, "r²SCAN+rVV10": 0.15, "RPBE": 0.14}, {"member": "Cu", "note": "Its own record lists doubts.", "PBEsol": 0.2, "r²SCAN+rVV10": 0.23, "RPBE": 0.14}, {"member": "Fe", "note": "Its own record lists doubts.", "PBEsol": 0.07, "r²SCAN+rVV10": 0.09, "RPBE": 0.07}, {"member": "In", "note": "Its own record lists doubts.", "PBEsol": 0.01, "r²SCAN+rVV10": 0.04, "RPBE": -0.01}, {"member": "Ir", "note": "Its own record lists doubts.", "PBEsol": 0.46, "r²SCAN+rVV10": 0.48, "RPBE": 0.42}, {"member": "Mn", "note": "Its own record lists doubts.", "PBEsol": 0.08, "r²SCAN+rVV10": 0.14, "RPBE": 0.09}, {"member": "Mo", "note": "Its own record lists doubts.", "PBEsol": 0.19, "r²SCAN+rVV10": 0.22, "RPBE": 0.28}, {"member": "Nb", "note": "Its own record lists doubts.", "PBEsol": -0.14, "r²SCAN+rVV10": -0.1, "RPBE": -0.05}, {"member": "Pd", "note": "Its own record lists doubts.", "PBEsol": 0.12, "r²SCAN+rVV10": 0.08, "RPBE": 0.02}, {"member": "Pt", "note": "Its own record lists doubts.", "PBEsol": 0.24, "r²SCAN+rVV10": 0.18, "RPBE": 0.12}, {"member": "Re", "note": "Its own record lists doubts.", "PBEsol": 0.39, "r²SCAN+rVV10": 0.45, "RPBE": 0.47}, {"member": "Rh", "note": "In r²SCAN+rVV10 its lone adatom is another, from a wider search. Its own record lists doubts.", "PBEsol": 0.36, "r²SCAN+rVV10": 0.25, "RPBE": 0.28}, {"member": "Ru", "note": "Its own record lists doubts.", "PBEsol": 0.26, "r²SCAN+rVV10": 0.22, "RPBE": 0.28}, {"member": "Sb", "note": "Its own record lists doubts.", "PBEsol": 0.02, "r²SCAN+rVV10": 0.0, "RPBE": 0.0}, {"member": "Sn", "note": "Its own record lists doubts.", "PBEsol": -0.09, "r²SCAN+rVV10": -0.09, "RPBE": -0.08}, {"member": "Ta", "note": "Its own record lists doubts.", "PBEsol": -0.15, "r²SCAN+rVV10": -0.08, "RPBE": -0.1}, {"member": "Ti", "note": "Its own record lists doubts.", "PBEsol": -0.23, "r²SCAN+rVV10": -0.2, "RPBE": -0.23}, {"member": "W", "note": "Its own record lists doubts.", "PBEsol": 0.15, "r²SCAN+rVV10": 0.2, "RPBE": 0.25}, {"member": "Zn", "note": "Its own record lists doubts.", "PBEsol": 0.16, "r²SCAN+rVV10": 0.2, "RPBE": 0.13}], "agreement": {"margin": 0.04, "r²SCAN+rVV10 against PBEsol": {"on_each_member's_sign": {"agree": 19, "disagree": 0, "too_close_to_tell": 4}, "on_each_pair's_order": {"agree": 192, "disagree": 0, "too_close_to_tell": 61}, "mean_difference": 0.0104, "mean_absolute_difference_as_percent_of_the_mean_size": 22.9, "mean_absolute_difference_in_changes_between_members_as_percent_of_their_mean_size": 24.6}, "RPBE against PBEsol": {"on_each_member's_sign": {"agree": 18, "disagree": 0, "too_close_to_tell": 5}, "on_each_pair's_order": {"agree": 187, "disagree": 5, "too_close_to_tell": 61}, "mean_difference": -0.00826, "mean_absolute_difference_as_percent_of_the_mean_size": 29.9, "mean_absolute_difference_in_changes_between_members_as_percent_of_their_mean_size": 37.5}}}, {"quantity": "energy per atom over the bulk metal, in eV", "methods_and_checks": ["Slab DFT in our DFT code, on the lowest flat and heaped clusters that a search with learned potentials and DFT found. Each semilocal method relaxed those, and any hybrid's or VASP's values are single points. A positive binding is a gain. One that breaks or much stretches a bond of the slab counts as reacted, and is used only where no other was found, or where most clusters react. A cluster is heaped if an atom sits on top of others, or stands over 1.2 Å above one and clearly further from the slab, so an upright one counts. Any other is called flat, and can be tilted, puckered or even three-dimensional. Either may be a saddle. This method missed our own marks against measurements. In r²SCAN+rVV10, dimers' binding on metals had a median error of 47% (0.09 eV; always guessing the measured median gives 34%), too strong in 6 of 14, with the right sign in 10 of 11 changes over 0.1 eV. Lone atoms' binding, nearly all on metals, had a median error of 26% (0.53 eV; always guessing the measured median gives 15%), too strong in 21 of 26, with the right sign in 48 of 62 changes over 0.1 eV. Whether the flat cluster of six is the lower gave the observed wetting in 50 of 59 pairs, and wrongly said 'wets' in 9 and 'does not wet' in 0, while guessing that metals alone are wetted gets 50. No nitride, silica or passivated face was among these. The search can miss a form's lowest cluster, and the slab, its mesh or a sheet's cell can be too small. A search of twice the effort from another seed, on 25 random pairs whose surface mostly stays intact, ended over 0.1 eV lower for 8 of 129 structures and as much higher for 1 (by at most 1.2 eV, or 11% of that one's binding against free atoms). It found 6 forms that the first hadn't, and missed 3. With a denser mesh (and a metal one layer thicker) or a wider sheet, the binding per atom of 12 clusters of four against free atoms moved by at most 0.09 eV (2%). Heaped less flat moved by at most 0.11 eV (10% of its mean size), but for one case whose new search missed the lowest heap, by 2.0 eV."], "members": [{"member": "Ag", "note": "Its own record lists doubts.", "PBEsol": 0.12, "r²SCAN+rVV10": 0.19, "RPBE": -0.06}, {"member": "Al", "note": "Its own record lists doubts.", "PBEsol": -0.79, "r²SCAN+rVV10": -0.84, "RPBE": -0.64}, {"member": "Au", "note": "In r²SCAN+rVV10 its lone adatom is another, from a wider search. Its own record lists doubts.", "PBEsol": -0.04, "r²SCAN+rVV10": 0.02, "RPBE": -0.29}, {"member": "Co", "note": "Its own record lists doubts.", "PBEsol": 0.97, "r²SCAN+rVV10": 0.74, "RPBE": 0.76}, {"member": "Cu", "note": "Its own record lists doubts.", "PBEsol": 0.37, "r²SCAN+rVV10": 0.43, "RPBE": 0.22}, {"member": "Fe", "note": "Its own record lists doubts.", "PBEsol": 0.85, "r²SCAN+rVV10": 0.63, "RPBE": 0.63}, {"member": "Ir", "note": "Its own record lists doubts.", "PBEsol": 1.03, "r²SCAN+rVV10": 1.04, "RPBE": 0.8}, {"member": "Mo", "note": "Its own record lists doubts.", "PBEsol": 1.24, "r²SCAN+rVV10": 1.24, "RPBE": 1.13}, {"member": "Nb", "note": "Its own record lists doubts.", "PBEsol": 0.59, "r²SCAN+rVV10": 0.53, "RPBE": 0.56}, {"member": "Pd", "note": "Its own record lists doubts.", "PBEsol": 0.03, "r²SCAN+rVV10": 0.06, "RPBE": -0.19}, {"member": "Pt", "note": "Its own record lists doubts.", "PBEsol": 0.1, "r²SCAN+rVV10": 0.09, "RPBE": -0.15}, {"member": "Re", "note": "Its own record lists doubts.", "PBEsol": 1.88, "r²SCAN+rVV10": 1.88, "RPBE": 1.71}, {"member": "Rh", "note": "In r²SCAN+rVV10 its lone adatom is another, from a wider search. Its own record lists doubts.", "PBEsol": 0.6, "r²SCAN+rVV10": 0.58, "RPBE": 0.37}, {"member": "Ru", "note": "Its own record lists doubts.", "PBEsol": 1.39, "r²SCAN+rVV10": 1.36, "RPBE": 1.14}, {"member": "Ta", "note": "Its own record lists doubts.", "PBEsol": 0.83, "r²SCAN+rVV10": 0.84, "RPBE": 0.86}, {"member": "Ti", "note": "Its own record lists doubts.", "PBEsol": -0.52, "r²SCAN+rVV10": -0.53, "RPBE": -0.33}, {"member": "W", "note": "Its own record lists doubts.", "PBEsol": 1.8, "r²SCAN+rVV10": 1.9, "RPBE": 1.7}, {"member": "Zn", "note": "Its own record lists doubts.", "PBEsol": -0.52, "r²SCAN+rVV10": -0.5, "RPBE": -0.56}], "agreement": {"margin": 0.04, "r²SCAN+rVV10 against PBEsol": {"on_each_member's_sign": {"agree": 16, "disagree": 0, "too_close_to_tell": 2}, "on_each_pair's_order": {"agree": 145, "disagree": 1, "too_close_to_tell": 7}, "mean_difference": -0.015, "mean_absolute_difference_as_percent_of_the_mean_size": 7.2, "mean_absolute_difference_in_changes_between_members_as_percent_of_their_mean_size": 9.8}, "RPBE against PBEsol": {"on_each_member's_sign": {"agree": 14, "disagree": 2, "too_close_to_tell": 2}, "on_each_pair's_order": {"agree": 142, "disagree": 2, "too_close_to_tell": 9}, "mean_difference": -0.126, "mean_absolute_difference_as_percent_of_the_mean_size": 22.0, "mean_absolute_difference_in_changes_between_members_as_percent_of_their_mean_size": 16.2}}}]}